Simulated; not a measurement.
{"reaction": "MoO2(CH3)Br + Al(CH3)3 → MoO2(CH3)2 + Al(CH3)2Br", "what": "Exchange of ligands in the gas: Br on Mo changes places with CH3 on the Al of Al(CH3)3.", "about": "One reaction of two uncharged molecules in the gas. The first is a precursor for atomic layer or chemical vapour deposition, a fragment of one or the product of its earlier exchanges, and the other a co-reactant, etchant, by-product or radical that it may meet. Such reactions run where doses overlap, and are only analogues of those on a surface. The reaction was listed by rule, so the same pair may react faster in another way, and its molecules may never have been made. Each is taken as a monomer, though some, such as BH3 and many of Al's, dimerise. Formulas show which atoms are joined, and no multiple bonds.", "method": {"program": "PySCF 2.15.1, in Gaussian basis sets with density fitting. Elements beyond Kr have scalar-relativistic core potentials, and lighter ones no relativity.", "search": "The learned potential OrbMol-v2 searched each molecule's shapes, conformers and spins. It sought the path from random guesses with the bonds half made, and by drawing the free molecules together, and followed each saddle down on both sides. Isomers of one complex are taken to interconvert freely.", "structures": "The lowest few forms of each molecule and the lowest path's saddles were relaxed in ωB97X-D3(BJ), in def2-TZVP with def2-SVP on C and H. So were that path's intermediates, and the reactants' complex and the deepest one where the potential binds them by over 34 kJ/mol, in one whole spin. That functional also gave the harmonic vibrations (by finite differences), the dipoles, the Mayer bond orders and the Hirshfeld charges, whose free atoms are spherical, spin-restricted Hartree–Fock ones.", "energies": "Single points on those structures in def2-TZVPD, with no counterpoise correction. ωB97M-V is the main method, and each molecule has the spin that is lowest in it. Open shells are unrestricted, and so is a singlet saddle, pair's complex or molecule with a partly filled d shell, where ωB97X-D3(BJ) finds that lower. Those states were tested for stability only in that functional, from which the others start. The d⁰ molecules of Cr, Ru and Os were tested too, unless a doubt says otherwise, but are taken as open shells only where all four functionals prefer that by 8 kJ/mol or more, since exact exchange favours it. Other singlet molecules are restricted and untested. r²SCAN has no exact exchange, and usually puts barriers too low. Spin–orbit coupling is left out, but for the levels of free O, OH and halogen atoms, which are from separate first-order PBE0 runs in our DFT code.", "CCSD(T)": "On restricted Hartree–Fock orbitals with a frozen core, in def2-TZVPP, plus MP2's change on going to def2-QZVPP. It isn't extrapolated to a complete basis. Transition metals' outer s and p shells, and the d shells of Ga to Br and In to I, are correlated in these valence bases with no counterpoise correction, which overbinds their saddles and complexes (by up to 26 kJ/mol, or 39%, in a few tests in MP2).", "thermal_terms": "Ideal gases at 1 bar, of rigid rotors with unscaled harmonic vibrations, each in one conformer. The entropy of modes under about 100 cm⁻¹ is damped by Grimme's formula. All the methods share these terms.", "rates": "Transition-state theory from the free reactants over each saddle, with Eckart's tunnelling. That is in series with their meeting, as hard spheres 5 Å across, and with the products' parting, by detailed balance with such a meeting (or for a single product, with its falling apart at kT/h). They're forward rates, in the limit of high pressure, with any complex in a steady state. An error of 10 kJ/mol changes one eightfold at 300 °C. The shared entropies' error can be tenfold too, and isn't in the spread."}, "known_errors": ["Against measurements on small molecules, ωB97M-V missed three of our five marks. Its reaction enthalpies are off by 7 kJ/mol on average (8%) in 27 cases with no transition metal, which passed, and by 20 (24%) in 14 with one, which missed. Its 16 rates of abstraction are off threefold on average, which passed. Its 12 other rates are off twentyfold, and their changes between like cases by 106%, which missed. The worst are its only two of transition metals: Ti(NMe2)4 with NH3 is ten million times too slow, for no known reason, and Fe(CO)4 with H2, which changes spin, 20,000 times too fast. Its 20 activation energies are off by 7 kJ/mol (42%), which missed. In that order CCSD(T), which lacks that Ti case, is off by 6%, 16%, elevenfold, eightfold and 21%. Four more cases have no calculated rate. Nearly all the rates are of silanes and germanes, and none is of Mo, W, Ru, Rh or Ir, nor of an exchange between centres, a silylation, an addition to an oxo or a transfer of O.", "In 47 random cases with a rate, most of them small, a separate search from other random starts gave one over ten times higher in 1 (2%), by 300,000 times, and over ten times lower in 2.", "DFT refines only the potential's lowest saddle for a stage, unless that fails. "], "molecules": {"MoO2(CH3)Br": {"spin": "singlet", "reacting_bonds": ["Mo–Br 2.40 Å, order 1.00"], "charges_e": ["Mo +0.86"], "dipole_D": 2.48, "symmetry_number": 1}, "Al(CH3)3": {"spin": "singlet", "reacting_bonds": ["Al–C 1.96 Å, order 1.05"], "dipole_D": 0.01, "symmetry_number": 6}, "MoO2(CH3)2": {"spin": "singlet", "reacting_bonds": ["Mo–C 2.10 Å, order 1.03"], "charges_e": ["Mo +0.90"], "dipole_D": 3.41, "symmetry_number": 2}, "Al(CH3)2Br": {"spin": "singlet", "reacting_bonds": ["Al–Br 2.27 Å, order 1.12"], "charges_e": ["Al +0.55"], "dipole_D": 2.3, "symmetry_number": 2}}, "doubts": ["Some of these results are doubtful; see the notes after them."], "notes_on_the_results": {"doubts": ["DFT didn't confirm the potential's lowest saddle for a stage of the singlet path, so the one given is from its next, which was up to 39 kJ/mol higher.", "Its highest saddle lies below the free reactants in electronic energy, where transition-state theory overstates the rate. No barrier was sought on the way into the complex before it."]}, "run_times": ["search over shapes, conformers and spins, with the learned potential OrbMol-v2, 4 runs (8 to 13 atoms): 20 to 32 s each on 4 vCPUs (AMD EPYC, Intel Xeon).", "ωB97X-D3(BJ) relaxations and vibrations, and single points in four functionals, in PySCF, 2 runs (8 to 11 atoms): 256 to 326 s each on 8 vCPUs (AMD EPYC).", "ωB97X-D3(BJ) relaxations and vibrations, and single points in four functionals, in PySCF, 2 runs (10 to 13 atoms): 243 to 320 s each on 4 vCPUs (AMD EPYC).", "search for a reaction's path, with the learned potential OrbMol-v2 (21 atoms): 661 s on 16 vCPUs (AMD EPYC).", "ωB97X-D3(BJ) saddle search and vibrations, and single points in four functionals, in PySCF, 2 runs (21 atoms): 14,718 to 15,450 s each on 16 vCPUs (AMD EPYC).", "ωB97X-D3(BJ) relaxation of a complex, its vibrations, and single points in four functionals, in PySCF, 3 runs (21 atoms): 1,939 to 2,478 s each on 16 vCPUs (AMD EPYC).", "CCSD(T) in a triple-zeta basis, and MP2 in that and a quadruple-zeta one, in PySCF, 2 runs (8 to 11 atoms): 726 to 1,019 s each on 16 vCPUs (AMD EPYC).", "CCSD(T) in a triple-zeta basis, and MP2 in that and a quadruple-zeta one, in PySCF, 2 runs (10 to 13 atoms): 348 to 398 s each on 8 vCPUs (AMD EPYC)."]}